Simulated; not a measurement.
{"series": "Wet etching by H₂O₂ with HCl, as an oxidant, with 3 further water molecules: Si–SiH₃, with H or F on the centre", "what_changes": "the number of F groups on the centre", "about": "These values are gathered from the members' own records, and the series may have further members that aren't given here. A pair of members is compared in the methods that have both. The methods disagree on it if two put it in opposite orders, each by more than any stated margin, and it's otherwise too close to tell if one is within that margin. Signs are counted likewise. A percentage is null where the mean size is within the margin. Agreement between methods doesn't show that they're right.", "quantities": [{"quantity": "the free-energy barrier at 25 °C, in kJ/mol, as the largest rise from the separate reactants, their complex or an intermediate", "methods_and_checks": ["Each cluster is a free molecule, whose name gives the bond that breaks after a dash, or as atoms 1 and 2 of its SMILES, and one step's rate isn't a film's etch rate. The functionals' values are def2-TZVPD single points by PySCF 2.15.1, in SMD water unless another continuum is named, on B3LYP-D4's structures, which a learned potential proposed, and with B3LYP-D4's vibrations. Any CCSD(T) is Psi4 1.11's DLPNO, with MP2's correction to the basis limit and ωB97M-V's solvation. The separate reactants are the cluster alone, and the etchant with its waters, each at 1 mol/L but for water, which is pure. Every method's barrier is along the path whose top is the lowest found by ωB97M-V, though it may start from a minimum beside that path, and every method's highest free energy is on that same path, which needn't be the lowest by the other methods. These calculations missed their check against measurements. ωB97M-V's barriers are 13 kJ/mol (17%) off on average for molecules in water, and order 49 of 53 clearly different pairs rightly, but its differences are about as far off as the measured ones are large. Against films' etch rates it's 27 kJ/mol (30%) off for Si, Ge and their compounds, and 44 (54%) too low for metals' oxides. It orders only 24 of 35 clear pairs of films rightly, and wrongly makes nitride faster than silica in dilute HF, and Ge slower than Si in H₂O₂.", "In our oxidations by peroxides, ωB97M-V is on average 14 kJ/mol (about 12% of the barrier) above CCSD(T) at 100 highest saddles whose O–O is over 1.7 Å, by up to 49, but on average level with it at 292 shorter ones. So a barrier with a long O–O is probably too high, and its choice between two mechanisms with unlike O–O lengths is unreliable.", "The products' complex is the lowest oxidised form that was found, which may lie further steps beyond the last saddle.", "The etchant's parts start together, and the cost of bringing them together from a dilute bath is left out."], "members": [{"member": "SiH₃–SiH₃", "note": "Oxidation in several steps. Its zero leaves out the coming together of Cl⁻, H₃O⁺ and H₂O₂ from a dilute bath, whose free energy is +42 kJ/mol by ωB97M-V at 1 mol/L, from three waters round each. Its record lists a doubt.", "ωB97M-V": 134.4, "LC-ωPBE-D3(BJ)": 146.1, "CCSD(T)": 143.4, "ωB97M-V in C-PCM": 145.5}, {"member": "SiH₂F–SiH₃", "note": "Oxidation in one step. Its zero leaves out the coming together of Cl⁻, H₃O⁺ and H₂O₂ from a dilute bath, whose free energy is +42 kJ/mol by ωB97M-V at 1 mol/L, from three waters round each.", "ωB97M-V": 93.5, "PBE0-D3(BJ)": 84.6, "r²SCAN-D4": 55.8, "LC-ωPBE-D3(BJ)": 110.7, "CCSD(T)": 94.8, "ωB97M-V in C-PCM": 102.1}, {"member": "SiHF₂–SiH₃", "note": "Oxidation in several steps. Its zero leaves out the coming together of Cl⁻, H₃O⁺ and H₂O₂ from a dilute bath, whose free energy is +42 kJ/mol by ωB97M-V at 1 mol/L, from three waters round each.", "ωB97M-V": 77.0, "PBE0-D3(BJ)": 67.9, "r²SCAN-D4": 37.5, "LC-ωPBE-D3(BJ)": 93.0, "CCSD(T)": 78.0, "ωB97M-V in C-PCM": 88.4}, {"member": "SiF₃–SiH₃", "note": "Oxidation in several steps. Its zero leaves out the coming together of Cl⁻, H₃O⁺ and H₂O₂ from a dilute bath, whose free energy is +42 kJ/mol by ωB97M-V at 1 mol/L, from three waters round each.", "ωB97M-V": 64.1, "PBE0-D3(BJ)": 55.9, "r²SCAN-D4": 36.9, "LC-ωPBE-D3(BJ)": 76.2, "CCSD(T)": 67.1, "ωB97M-V in C-PCM": 73.1}]}, {"quantity": "the path's highest free energy above the separate reactants at 25 °C, in kJ/mol", "methods_and_checks": ["Each cluster is a free molecule, whose name gives the bond that breaks after a dash, or as atoms 1 and 2 of its SMILES, and one step's rate isn't a film's etch rate. The functionals' values are def2-TZVPD single points by PySCF 2.15.1, in SMD water unless another continuum is named, on B3LYP-D4's structures, which a learned potential proposed, and with B3LYP-D4's vibrations. Any CCSD(T) is Psi4 1.11's DLPNO, with MP2's correction to the basis limit and ωB97M-V's solvation. The separate reactants are the cluster alone, and the etchant with its waters, each at 1 mol/L but for water, which is pure. Every method's barrier is along the path whose top is the lowest found by ωB97M-V, though it may start from a minimum beside that path, and every method's highest free energy is on that same path, which needn't be the lowest by the other methods. These calculations missed their check against measurements. ωB97M-V's barriers are 13 kJ/mol (17%) off on average for molecules in water, and order 49 of 53 clearly different pairs rightly, but its differences are about as far off as the measured ones are large. Against films' etch rates it's 27 kJ/mol (30%) off for Si, Ge and their compounds, and 44 (54%) too low for metals' oxides. It orders only 24 of 35 clear pairs of films rightly, and wrongly makes nitride faster than silica in dilute HF, and Ge slower than Si in H₂O₂.", "In our oxidations by peroxides, ωB97M-V is on average 14 kJ/mol (about 12% of the barrier) above CCSD(T) at 100 highest saddles whose O–O is over 1.7 Å, by up to 49, but on average level with it at 292 shorter ones. So a barrier with a long O–O is probably too high, and its choice between two mechanisms with unlike O–O lengths is unreliable.", "The products' complex is the lowest oxidised form that was found, which may lie further steps beyond the last saddle.", "The etchant's parts start together, and the cost of bringing them together from a dilute bath is left out."], "members": [{"member": "SiH₃–SiH₃", "ωB97M-V": 134.4, "LC-ωPBE-D3(BJ)": 146.1, "CCSD(T)": 143.4, "ωB97M-V in C-PCM": 145.5}, {"member": "SiH₂F–SiH₃", "ωB97M-V": 93.5, "PBE0-D3(BJ)": 84.6, "r²SCAN-D4": 55.8, "LC-ωPBE-D3(BJ)": 110.7, "CCSD(T)": 94.8, "ωB97M-V in C-PCM": 102.1}, {"member": "SiHF₂–SiH₃", "ωB97M-V": 77.0, "PBE0-D3(BJ)": 67.9, "r²SCAN-D4": 37.5, "LC-ωPBE-D3(BJ)": 93.0, "CCSD(T)": 78.0, "ωB97M-V in C-PCM": 88.4}, {"member": "SiF₃–SiH₃", "ωB97M-V": 64.1, "PBE0-D3(BJ)": 55.9, "r²SCAN-D4": 36.9, "LC-ωPBE-D3(BJ)": 76.2, "CCSD(T)": 67.1, "ωB97M-V in C-PCM": 73.1}]}]}